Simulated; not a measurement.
{"title": "Ordered monolayers of R–SH (R = pentafluorophenyl) on bare rutile TiO₂(110)", "method": "Plane-wave PAW DFT in VASP 6.6.1, at 0 K with no vibrations. rev-vdW-DF2 relaxed the structures, and r²SCAN+rVV10, optB88-vdW and BEEF-vdW are single points on those. The three vdW-DFs use VASP's recommended PAW datasets at 500 eV, and r²SCAN+rVV10 harder ones at 600 eV. The single points have real-space projectors, a dipole correction and on a metal a finer mesh of k-points than the relaxations. Smearing is Gaussian, of 0.15 eV on a metal and otherwise 0.03, and energies are extrapolated to none. At each density, rigid molecules with extended chains were packed from random starts, the learned potential PET-MAD-S with D3 relaxed and varied the best of those, and DFT relaxed the lowest few. The free molecule is the lowest of up to four conformers, with its chain extended. A second search on the potential began from the lowest arrangements of the heads and their protons that it had found with ethyl tails.", "known_errors": "This kind of calculation missed our marks against measured monolayers, each of which was compared at its measured density, or else at the one with the lowest energy per molecule. For 33 layers the change of work function was off by 0.5 to 0.6 eV (69 to 87%, by the functional), mostly too negative, which is about as poor as guessing one value. Only 8 of those were measured from a clean face, and there rev-vdW-DF2 was off by 0.4 eV (56%). The tilts of 22 were off by 23° (109%), mostly too large. The thicknesses of 13 were off by 18%, and the densities of 18 by 19%, both mostly too small. The energies are unchecked. A second, harder search of 55 random layers found a packing over 0.1 eV lower for 3 of them, by up to 0.3 eV (16%). It moved their changes of work function, which depend strongly on the packing, by about 0.14 eV (12%) on average, and by up to 1.6 eV. Finer k-points moved 16 layers' energies by at most 0.02 eV (0.3% on average). The layer is a perfect crystal with at most three molecules in its cell, on a flat face. So small a cell can space the heads unevenly, which overstates a layer's crowding. A real layer has disordered chains, domains and pinholes, and may rebuild the face, as thiolates do on Cu, Ag and Au by binding adatoms. The search started from the stated form of the head, with acidic protons free to move, so another form may be lower. No barrier to forming the layer, or to its falling apart, was calculated. The energies leave out the entropy that a gas loses on binding, and any solvent, so they don't by themselves say which density forms. ", "face": {"name": "bare rutile TiO₂(110)", "made": "The slab was cut from the bulk crystal, with 3 trilayers, of which the lowest is held. Its back has split water, which stands in for the crystal below. It keeps the lattice constants of r²SCAN+rVV10, and was relaxed again in each layer's own cell.", "caveat": "Binding on this face swings with the number of layers. On the bare slab, split water is bound about 0.1 eV (8%) more strongly than the mean for six and seven layers, and NH₃ within 2% of it. The slab's highest filled level lies in its lower half, about 0.3 eV inside the upper half's gap."}, "molecule": {"formula": "C₆HF₅S", "smiles": "Sc1c(F)c(F)c(F)c(F)c1F", "R": "pentafluorophenyl"}, "equation": "R–SH → RS* + H*", "notation": "* marks what is on the face, and a negative energy is downhill from the clean face and the gas. The H* is on one of the face's anions. A tilt is from the face's normal, and the thickness runs from the clean face's highest atom to each molecule's highest, both other than H, and is averaged over the cell's molecules. The change of work function is that of the vacuum level over the face, against that under the slab. It leaves out band bending.", "layers": [{"molecules_per_nm²": 3.49, "area_per_molecule_Å²": 28.7, "molecules_in_the_cell": 2, "k_points": "2×3", "energy_of_the_equation_per_molecule_eV": {"rev-vdW-DF2": -1.0, "r²SCAN+rVV10": -1.21, "optB88-vdW": -1.25, "BEEF-vdW": -0.73}, "energy_per_area_in_rev-vdW-DF2_eV_per_nm²": -3.5, "change_of_work_function_eV": {"rev-vdW-DF2": 0.69, "r²SCAN+rVV10": 0.7, "optB88-vdW": 0.7, "BEEF-vdW": 0.78}, "tilt_of_each_tail_degrees": [51, 48], "thickness_Å": 6.4, "each_molecule's_bonds_to_the_face_Å": ["none", "F–Ti 2.36, S–Ti 2.42"], "packings_relaxed_with_the_potential": 363, "DFT's_other_packings_above_it_eV_per_molecule": [0.04, 0.07], "notes_on_the_results": {"doubts": ["Not every molecule has a bond to the face, going by distances.", "Protons moved as it relaxed. In each cell the molecules have given 1 to the face, where by the equation they give 2. The values are of the relaxed structure."]}}, {"molecules_per_nm²": 2.61, "area_per_molecule_Å²": 38.3, "molecules_in_the_cell": 1, "k_points": "3×3", "energy_of_the_equation_per_molecule_eV": {"rev-vdW-DF2": -1.07, "r²SCAN+rVV10": -1.31, "optB88-vdW": -1.31, "BEEF-vdW": -0.71}, "energy_per_area_in_rev-vdW-DF2_eV_per_nm²": -2.8, "change_of_work_function_eV": {"rev-vdW-DF2": 0.41, "r²SCAN+rVV10": 0.45, "optB88-vdW": 0.42, "BEEF-vdW": 0.5}, "tilt_of_each_tail_degrees": [49], "thickness_Å": 4.9, "each_molecule's_bonds_to_the_face_Å": ["S–Ti 2.45"], "packings_relaxed_with_the_potential": 162, "DFT's_other_packings_above_it_eV_per_molecule": [0.04, 0.08]}, {"molecules_per_nm²": 2.09, "area_per_molecule_Å²": 47.8, "molecules_in_the_cell": 2, "k_points": "1×3", "energy_of_the_equation_per_molecule_eV": {"rev-vdW-DF2": -1.29, "r²SCAN+rVV10": -1.57, "optB88-vdW": -1.55, "BEEF-vdW": -0.85}, "energy_per_area_in_rev-vdW-DF2_eV_per_nm²": -2.7, "change_of_work_function_eV": {"rev-vdW-DF2": 0.01, "r²SCAN+rVV10": 0.05, "optB88-vdW": 0.01, "BEEF-vdW": 0.08}, "tilt_of_each_tail_degrees": [63, 69], "thickness_Å": 3.9, "each_molecule's_bonds_to_the_face_Å": ["S–Ti 2.46", "S–Ti 2.37, F–Ti 2.45"], "packings_relaxed_with_the_potential": 389, "DFT's_other_packings_above_it_eV_per_molecule": [0.01, 0.05]}], "between_the_densities": {"molecules_per_nm²_with_the_lowest_energy_per_molecule": {"rev-vdW-DF2": 2.09, "r²SCAN+rVV10": 2.09, "optB88-vdW": 2.09, "BEEF-vdW": 2.09}, "one_density_is_within_0.05_eV_of_the_lowest_in_every_method": true, "energy_of_each_added_molecule_eV": {"from 2.09 to 2.61 per nm²": {"rev-vdW-DF2": -0.2, "r²SCAN+rVV10": -0.3, "optB88-vdW": -0.3, "BEEF-vdW": -0.2}, "from 2.61 to 3.49 per nm²": {"rev-vdW-DF2": -0.8, "r²SCAN+rVV10": -0.9, "optB88-vdW": -1.1, "BEEF-vdW": -0.8}}, "note": "An added molecule's energy is a small difference between two layers, which magnifies their errors several times."}, "structure_of_one_layer": {"molecules_per_nm²": 2.61, "cell_Å": [[4.761, 3.487, 0.0], [-3.83, 5.23, 0.0], [0.0, 0.0, 36.0]], "atoms_Å": ["O -1.35 6.81 1.39 held", "H -0.76 7.48 1.00 held", "O 0.47 4.36 2.00 held", "H -0.01 5.00 1.43 held", "Ti 0.00 0.00 3.27 held", "Ti 1.66 5.23 3.27 held", "O 2.82 3.64 3.27 held", "O 0.49 6.82 3.27 held", "O 0.47 4.36 4.54 held", "O -1.42 6.97 5.31", "Ti 0.48 4.35 6.70", "Ti -2.56 6.15 6.58", "O 0.92 6.25 6.57", "O 2.43 4.20 6.57", "O -1.45 6.96 7.88", "O 0.45 4.35 8.57", "Ti -1.46 6.95 9.95", "Ti 1.70 5.27 9.92", "O 2.88 3.63 9.92", "O 0.52 6.81 9.91", "O 0.52 4.29 11.18", "O 1.03 8.56 1.39 held", "H -3.14 5.73 1.00 held", "O -1.92 2.62 2.00 held", "H 2.37 6.74 1.43 held", "Ti 2.38 1.74 3.27 held", "Ti -0.72 3.49 3.27 held", "O 0.44 1.90 3.27 held", "O -1.89 5.08 3.27 held", "O -1.92 2.62 4.54 held", "O -3.81 5.23 5.32", "Ti -1.90 2.61 6.56", "Ti -0.23 7.85 6.49", "O -1.47 4.50 6.56", "O 0.03 2.45 6.56", "O -3.80 5.21 7.86", "O -1.90 2.62 8.56", "Ti -3.83 5.20 9.65", "Ti -0.77 3.42 9.95", "O 0.43 1.84 9.94", "O -1.90 5.08 10.05", "O -1.91 2.59 11.10", "S -1.29 7.50 12.33", "C -1.73 6.15 13.37", "C -3.05 5.91 13.76", "F -4.05 6.67 13.26", "C -3.38 4.92 14.69", "F -4.65 4.75 15.10", "C -2.37 4.11 15.22", "F -2.68 3.14 16.10", "C -1.05 4.32 14.84", "F -0.07 3.56 15.38", "C -0.74 5.34 13.95", "F 0.57 5.56 13.66", "H 0.98 3.71 11.86"]}, "run_times": ["rev-vdW-DF2 relaxation of a molecule in VASP, with the learned potential PET-MAD-S choosing the steps (13 atoms): 239 s on 32 vCPUs (AMD EPYC).", "single points of a molecule in VASP, in rev-vdW-DF2, optB88-vdW, BEEF-vdW (13 atoms): 351 s on 32 vCPUs (AMD EPYC).", "single points of a molecule in VASP, in r²SCAN+rVV10 (13 atoms): 213 s on 32 vCPUs (AMD EPYC).", "search over packings with the learned potential PET-MAD-S and D3, 12 runs (81 to 131 atoms): 473 to 1,478 s each on 32 vCPUs (AMD EPYC, Intel Xeon).", "rev-vdW-DF2 relaxation in VASP, with the learned potential PET-MAD-S choosing the steps, 15 runs (55 to 131 atoms): 432 to 3,069 s each on 32 vCPUs (AMD EPYC, Intel Xeon).", "single points in VASP, in rev-vdW-DF2, optB88-vdW, BEEF-vdW, 5 runs (55 to 131 atoms): 343 to 2,073 s each on 32 vCPUs (AMD EPYC, Intel Xeon).", "single points in VASP, in r²SCAN+rVV10, 6 runs (42 to 131 atoms): 487 to 8,721 s each on 32 vCPUs (AMD EPYC, Intel Xeon).", "single points in VASP, in rev-vdW-DF2, with spin, 3 runs (55 to 131 atoms): 385 to 1,202 s each on 32 vCPUs (AMD EPYC).", "search over packings with the learned potential PET-MAD-S and D3, 6 runs (51 to 55 atoms): 196 to 306 s each on 16 vCPUs (AMD EPYC, Intel Xeon).", "rev-vdW-DF2 relaxation in VASP, with the learned potential PET-MAD-S choosing the steps, 3 runs (42 atoms): 670 to 1,037 s each on 16 vCPUs (AMD EPYC, Intel Xeon).", "single points in VASP, in rev-vdW-DF2, optB88-vdW, BEEF-vdW (42 atoms): 570 s on 16 vCPUs (AMD EPYC)."]}